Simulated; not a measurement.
{"formula": "Ta4MnSi3", "space_group": "I4/mcm", "property": "magnetic ground state among collinear orders", "method": {"name": "r²SCAN", "program": "dft", "known_error": "On metals of V to Ni other than oxides and halides in our tests, it told rightly whether a magnet has a net moment or is an antiferromagnet in 82 of 96, made strong magnets' net moments 14% too large on average, and gave moments to 13 of 22 that have no magnetic order. Its competing phases and elements may have used any of our builds. Put on one zero, their energies agreed within 0.13 meV per atom in nine of ten, but about one magnetic run in fifty ended in another state."}, "notes": ["The moments are spins alone, and a site's is that within a sphere whose radius is about 0.4 of its atom's shortest bond.", "The values with spin–orbit coupling rest on a further run, with no atom moved and the spins started along c. All the others leave it out.", "Plain r²SCAN's moments in the antiferromagnetic metals that we tested were about right where the measured ones are large, but 1 to 2 μB too high where those are about 2 μB or less. Plain r²SCAN also gives moments, small or large, to many metals that have no magnetic order."], "caution": "Some of these results are doubtful; see the notes after them.", "values": {"magnetic_order": "antiferromagnetic", "kind_of_order_is_decided_in_this_method": true, "net_moment_μB_per_formula_unit": 0.0, "site_moments_μB": {"Mn": [2.93, -2.93]}, "with_spin_orbit": {"sizes_of_spin_moments_μB": {"Mn": 2.91}}, "without_it_on_the_same_k_points": {"sizes_of_spin_moments_μB": {"Mn": 2.92}}, "list_of_orders": [{"order": "the ground state's order (spins opposed in half of the Mn–Mn pairs at 2.46 Å and none at 6.99 Å)", "energy_meV_per_magnetic_atom": -11.5}, {"order": "parallel spins", "energy_meV_per_magnetic_atom": 0}, {"order": "spins opposed in half of the Mn–Mn pairs at 2.46 Å and half at 6.99 Å", "energy_meV_per_magnetic_atom": 2.6}, {"order": "spins opposed in none of the Mn–Mn pairs at 2.46 Å and all at 6.99 Å", "energy_meV_per_magnetic_atom": 5.8}, {"order": "spins opposed in all of the Mn–Mn pairs at 2.46 Å and half at 6.99 Å", "energy_meV_per_magnetic_atom": 186}]}, "structure": {"cell": {"a": 9.889, "c": 4.934}, "sites": [["Ta", "16k", 0.0809, 0.2179, 0], ["Mn", "4b", 0, 0.5, 0.25], ["Si", "4a", 0, 0, 0.25], ["Si", "8h", 0.1556, 0.6556, 0]], "relaxed_in": "r²SCAN", "starting_structure": "a guess, made by putting other elements into a known structure and scaling its cell"}, "ground_state": {"method": "r²SCAN", "program": "dft", "energy_above_hull_meV_per_atom": 48}, "notes_on_the_results": {"notes": ["By their coarse meshes of k-points, the list's energies can be several meV off.", "Spins are opposed in half of the Mn–Mn pairs at 2.47 Å. The spins form (001) layers 2.5 Å apart, two up and two down.", "This is the lowest state found from ten collinear starts. The list's distances and energies, per Mn, are from rougher runs with fewer k-points, on the structure relaxed from parallel spins. With the two compared states relaxed and with the full k-points, this state lies 14.6 meV per Mn below parallel spins. The list leaves out further states, from +8.2 up.", "By our own fit to the orders' energies, the couplings compete. So a non-collinear order, which this search leaves out, is likely to be lower.", "In its magnetic order, a distortion shifts atoms by up to 0.01 Å, which is averaged out in the structure that is given."]}}